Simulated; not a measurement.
{"material": "P6₃/mmc Sc₂O₂S(0001) on Fm-3m PbS(100)", "family": "junctions of semiconductors and insulators", "design": {"substrate": "PbS", "film": "Sc2O2S", "fit": 1}, "method": "One abrupt interface between two stoichiometric slabs in vacuum, at 0 K, with the film strained to the substrate. Indices are on the axes of each space group's standard setting. Each crystal was relaxed beforehand in r²SCAN+rVV10 in VASP. The learned potential PET-MAD ranked its faces and endings, and with D3 chose the arrangement, and but for magnetic metals and some other magnets set the film's thinning and inner displacements and each slab's far face, which DFT holds as they are. r²SCAN+rVV10 in our DFT code (PAW, 480 eV, dipole correction) relaxed up to 6 Å on each side of the interface, and the same atoms of each slab alone, for up to three pairs of endings. The values are those of the pair with the highest work of separation less the cost of its two cuts, which is the potential's less what the bare slabs gain in DFT. Band edges are those of the unstrained bulk crystals in HSE06, plus any spin–orbit shift, lined up by the atoms' potentials in each slab's middle, and followed to the interface along any field there. The spin–orbit shifts of PbS are HSE06's own, on that build. They're how far the whole zone's edges move, against the mean potential, when the coupling is turned on.", "check_against_measurements": {"summary": "The valence offsets were compared with published measurements on 103 pairs, whatever face was measured, and the conduction offsets on 40, many of them derived from measured gaps. They were 0.91 and 0.93 eV off (root mean square). Half of the valence offsets were within 0.38 eV, but 19 missed by over 1 eV, and the worst by 3.9 eV. Sorted afterwards, those with a face that is said to be made neutral by a partly filled plane, or with a warning of a field, did no better than predicting no change, and those with a gap of over 6 eV were about 1.2 eV off. The work and the dipole are unchecked. About a fifth of the library was added after this comparison: most of its magnets, ordered alloys and semimetals, every crystal of over 24 atoms, and those with Pr, Nd or a noble gas.", "properties": {"valence offset": {"bar": "missed, with a mean error in a change of 0.92 eV, against a bar of 0.35 and 1.76 for predicting no change", "least_change_taken_as_resolved": "0.95 eV"}, "conduction offset": {"bar": "missed, with a mean error in a change of 0.70 eV, against a bar of 0.35 and 1.42 for predicting no change", "least_change_taken_as_resolved": "0.95 eV"}}}, "known_limit": "Our DFT code often warns that a k-mesh, which is shifted off Γ, lacks the crystal's symmetry. For 107 bulk crystals with that warning, the HSE06 gaps were within 0.1 eV of VASP's. Its effect on the slabs is untested.", "warnings": ["Nothing tests how far the two crystals would react in time, or whether this interface could be grown. Other faces, endings or oxygen contents can give very different values."], "caution": "Some of these results are doubtful; see the notes after them.", "substrate": {"formula": "PbS", "space_group": "Fm-3m", "lattice_lengths_A": [5.944, 5.944, 5.944], "face": "(100)", "cells_in_the_ending": 1, "outer_planes_before_relaxing": "PbS, PbS at 3.0 Å", "on_the_relaxed_bare_face": "each element's outermost atom lies at a depth of 0.0 Å for Pb and 0.0 Å for S", "hse06_gap_eV": 0.3, "r2scan_rvv10_gap_without_spin_orbit_coupling_eV": 0.59, "spin_orbit_coupling_included": true, "bare_ionisation_energy_eV": 4.4, "bare_electron_affinity_eV": 4.1}, "film": {"formula": "Sc2O2S", "space_group": "P6_3/mmc", "lattice_lengths_A": [3.527, 3.527, 12.538], "face": "(0001)", "cells_in_the_ending": 1, "outer_planes_before_relaxing": "O, Sc at 0.5 Å, S at 2.3 Å", "on_the_relaxed_bare_face": "each element's outermost atom lies at a depth of 0.0 Å for O, 0.6 Å for Sc and 2.4 Å for S", "note": "The lattice lengths are the unstrained crystal's, and the bare levels the strained film's.", "hse06_gap_eV": 3.24, "r2scan_rvv10_gap_without_spin_orbit_coupling_eV": 2.39, "spin_orbit_coupling_included": false, "bare_ionisation_energy_eV": 6.03, "bare_electron_affinity_eV": 2.78}, "fit": "5 cells of Sc₂O₂S(0001) on 3 of PbS(100), with [1-100] along [001], in 53.0 Å² and 123 atoms; the film is strained by +1.1% and −2.7% in the plane and +0.7% along its normal", "values": {"valence_offset_eV": -1.36, "conduction_offset_eV": 1.58, "work_of_separation_J_per_m2": 0.45, "shortest_distance_across_A": 2.76, "interface_dipole_eV": 0.26, "alignment": "straddling (type I), with the lower conduction edge in PbS and the higher valence edge in PbS"}, "standard_errors": {}, "definitions": {"valence_offset_eV": "The film's valence edge less the substrate's.", "conduction_offset_eV": "The film's conduction edge less the substrate's.", "work_of_separation_J_per_m2": "The energy to part the interface into two relaxed slabs, with the film still strained.", "shortest_distance_across_A": "The shortest distance between an atom of the substrate and one of the film.", "interface_dipole_eV": "How far joining raises the film's levels against the substrate's, from where a common vacuum level puts them."}, "search": ["the learned potential PET-MAD, with D3's dispersion, relaxed 32 placings, and has a work of separation of 0.53 J/m² for this one", "PbS ends, before relaxing and in one cell of its face, in PbS, PbS at 3.0 Å", "Sc₂O₂S ends, before relaxing and in one cell of its face, in O, Sc at 0.5 Å, S at 2.3 Å"], "other_endings": [], "bonding": "shortest distance across 2.76 Å (O–Pb, the film's atom first); contacts within 1.17 times their covalent radii and 0.7 Å of both atoms' shortest: Sc–S 1.9 per nm² at 3.00 Å, Sc–Pb 3.8 per nm² at 3.48–3.49 Å", "structure": {"cell_A": [[4.203, 4.203, 0.0], [-8.407, 4.203, 0.0], [0.0, 0.0, 56.0]], "symbols": "Pb S Pb S Pb S Pb S Pb S Pb S Pb S Pb S Pb S Pb S Pb S Pb S Pb S Pb S Pb S Pb S Pb S Pb S Pb S Pb S Pb S Pb S Pb S Pb S O Sc S Sc O O Sc S Sc O O Sc S Sc O O Sc S Sc O O Sc S Sc O O Sc S Sc O O Sc S Sc O O Sc S Sc O O Sc S Sc O O Sc S Sc O O Sc S Sc O O Sc S Sc O O Sc S Sc O O Sc S Sc O O Sc S Sc O", "substrate_atoms": 48, "positions_from_the_learned_potential_A": [[-2.1, 6.31, 7.58], [-4.2, 4.21, 7.63], [-4.2, 4.2, 10.4], [-2.1, 6.3, 10.36], [-2.1, 6.3, 13.51], [-4.2, 4.2, 13.51], [-4.2, 4.2, 16.49], [-2.1, 6.3, 16.49], [-2.1, 6.3, 19.46], [-4.2, 4.2, 19.46], [-4.2, 4.2, 22.43], [-2.1, 6.3, 22.43], [-2.12, 6.31, 25.52], [-4.22, 4.2, 25.54], [-4.14, 4.3, 28.37], [-2.19, 6.28, 28.27], [-6.3, 6.31, 7.58], [0.01, 0.01, 7.63], [-4.2, 8.4, 10.4], [-6.3, 6.3, 10.36], [2.1, 2.1, 13.51], [0.0, 0.0, 13.51], [-0.0, 0.0, 16.49], [2.1, 2.1, 16.49], [2.1, 2.1, 19.46], [-0.0, 0.0, 19.46], [-0.0, 0.0, 22.43], [-6.3, 6.3, 22.43], [2.1, 2.11, 25.49], [-8.39, 4.22, 25.44], [-8.32, 4.28, 28.38], [-6.33, 6.28, 28.38], [-2.1, 2.1, 7.58], [0.01, 4.21, 7.63], [0.0, 4.2, 10.4], [-2.1, 2.1, 10.36], [-2.1, 2.1, 13.51], [-0.0, 4.2, 13.51], [-0.0, 4.2, 16.49], [-2.1, 2.1, 16.49], [-2.1, 2.1, 19.46], [-0.0, 4.2, 19.46], [-0.0, 4.2, 22.43], [-2.1, 2.1, 22.43], [-2.09, 2.09, 25.52], [0.0, 4.19, 25.55], [0.11, 4.25, 28.37], [-2.14, 2.01, 28.27], [1.47, 3.96, 48.42], [-0.48, 4.53, 47.83], [0.07, 2.56, 46.04], [-0.48, 4.53, 44.24], [1.46, 3.95, 43.72], [-0.45, 4.55, 42.08], [1.49, 3.97, 41.55], [0.1, 2.58, 39.75], [1.49, 3.97, 37.95], [-0.45, 4.55, 37.42], [1.47, 3.95, 35.77], [-0.47, 4.53, 35.29], [0.1, 2.53, 33.43], [-0.5, 4.54, 31.79], [1.42, 4.01, 31.05], [-1.05, 6.49, 48.42], [-3.0, 7.05, 47.83], [-2.45, 5.08, 46.04], [-3.0, 7.05, 44.24], [-1.06, 6.47, 43.72], [-2.98, 7.07, 42.08], [-1.03, 6.5, 41.55], [-2.43, 5.1, 39.75], [-1.03, 6.5, 37.95], [-2.98, 7.07, 37.42], [-1.05, 6.48, 35.78], [-3.0, 7.06, 35.27], [-2.45, 5.1, 33.5], [-2.98, 7.02, 31.67], [-1.0, 6.48, 31.17], [-1.89, 3.12, 48.42], [-3.84, 3.69, 47.83], [-3.29, 1.72, 46.04], [-3.84, 3.69, 44.24], [-1.9, 3.11, 43.72], [-3.82, 3.71, 42.08], [-1.87, 3.13, 41.55], [-3.27, 1.74, 39.75], [-1.87, 3.13, 37.95], [-3.82, 3.71, 37.42], [-1.89, 3.11, 35.78], [-3.84, 3.7, 35.29], [-3.27, 1.71, 33.5], [-3.84, 3.68, 31.8], [-1.9, 3.17, 31.17], [-7.78, 4.8, 48.42], [-1.32, 1.17, 47.83], [-4.97, 7.61, 46.04], [-1.32, 1.17, 44.24], [-7.78, 4.79, 43.72], [-1.3, 1.19, 42.08], [-7.76, 4.81, 41.55], [-4.95, 7.62, 39.75], [-7.76, 4.82, 37.95], [-1.29, 1.19, 37.42], [-7.78, 4.79, 35.76], [-1.31, 1.16, 35.27], [-4.99, 7.59, 33.39], [-1.37, 1.2, 31.67], [-7.83, 4.75, 30.98], [-4.41, 5.64, 48.42], [-6.37, 6.21, 47.83], [-5.81, 4.24, 46.04], [-6.36, 6.21, 44.24], [-4.42, 5.63, 43.72], [-6.34, 6.23, 42.08], [-4.4, 5.66, 41.55], [-5.79, 4.26, 39.75], [-4.39, 5.66, 37.95], [-6.34, 6.23, 37.42], [-4.42, 5.64, 35.77], [-6.36, 6.21, 35.25], [-5.84, 4.26, 33.43], [-6.37, 6.22, 31.49], [-4.38, 5.6, 31.05]], "relaxed_positions_A": [[-2.1, 6.31, 7.58], [-4.2, 4.21, 7.63], [-4.2, 4.2, 10.4], [-2.1, 6.3, 10.36], [-2.1, 6.3, 13.51], [-4.2, 4.2, 13.51], [-4.2, 4.2, 16.49], [-2.1, 6.3, 16.49], [-2.1, 6.3, 19.46], [-4.2, 4.2, 19.46], [-4.2, 4.2, 22.43], [-2.1, 6.3, 22.43], [-2.11, 6.31, 25.49], [-4.23, 4.2, 25.54], [-4.14, 4.3, 28.34], [-2.21, 6.28, 28.27], [-6.3, 6.31, 7.58], [0.01, 0.01, 7.63], [-4.2, 8.4, 10.4], [-6.3, 6.3, 10.36], [2.1, 2.1, 13.51], [0.0, 0.0, 13.51], [0.0, 0.0, 16.49], [2.1, 2.1, 16.49], [2.1, 2.1, 19.46], [0.0, 0.0, 19.46], [0.0, 0.0, 22.43], [-6.3, 6.3, 22.43], [2.1, 2.1, 25.45], [-8.39, 4.22, 25.44], [-8.33, 4.27, 28.33], [-6.33, 6.27, 28.43], [-2.1, 2.1, 7.58], [0.01, 4.21, 7.63], [0.0, 4.2, 10.4], [-2.1, 2.1, 10.36], [-2.1, 2.1, 13.51], [0.0, 4.2, 13.51], [0.0, 4.2, 16.49], [-2.1, 2.1, 16.49], [-2.1, 2.1, 19.46], [0.0, 4.2, 19.46], [0.0, 4.2, 22.43], [-2.1, 2.1, 22.43], [-2.09, 2.09, 25.49], [-0.0, 4.18, 25.55], [0.1, 4.25, 28.35], [-2.14, 1.99, 28.27], [1.47, 3.97, 48.41], [-0.48, 4.54, 47.82], [0.08, 2.57, 46.03], [-0.48, 4.53, 44.24], [1.47, 3.96, 43.71], [-0.45, 4.56, 42.08], [1.49, 3.98, 41.54], [0.1, 2.59, 39.74], [1.49, 3.98, 37.94], [-0.45, 4.56, 37.41], [1.48, 3.95, 35.77], [-0.47, 4.53, 35.27], [0.1, 2.55, 33.43], [-0.49, 4.55, 31.77], [1.43, 4.01, 31.06], [-1.05, 6.49, 48.41], [-3.0, 7.06, 47.82], [-2.45, 5.09, 46.03], [-3.0, 7.06, 44.24], [-1.06, 6.48, 43.71], [-2.98, 7.08, 42.08], [-1.03, 6.5, 41.54], [-2.42, 5.11, 39.74], [-1.03, 6.5, 37.94], [-2.97, 7.08, 37.41], [-1.05, 6.49, 35.78], [-3.0, 7.07, 35.25], [-2.45, 5.11, 33.49], [-2.97, 7.02, 31.64], [-0.99, 6.49, 31.17], [-1.89, 3.13, 48.41], [-3.84, 3.7, 47.82], [-3.29, 1.73, 46.03], [-3.84, 3.69, 44.24], [-1.9, 3.12, 43.71], [-3.82, 3.72, 42.08], [-1.87, 3.14, 41.54], [-3.26, 1.75, 39.74], [-1.87, 3.14, 37.94], [-3.82, 3.72, 37.41], [-1.89, 3.12, 35.78], [-3.84, 3.7, 35.27], [-3.27, 1.73, 33.5], [-3.83, 3.69, 31.77], [-1.89, 3.18, 31.17], [-7.78, 4.81, 48.41], [-1.32, 1.18, 47.82], [-4.97, 7.61, 46.03], [-1.32, 1.17, 44.24], [-7.78, 4.8, 43.71], [-1.29, 1.19, 42.08], [-7.76, 4.82, 41.54], [-4.95, 7.63, 39.74], [-7.76, 4.82, 37.94], [-1.29, 1.2, 37.41], [-7.78, 4.8, 35.77], [-1.31, 1.17, 35.25], [-4.98, 7.6, 33.39], [-1.36, 1.2, 31.65], [-7.82, 4.76, 31.0], [-4.41, 5.65, 48.41], [-6.36, 6.22, 47.82], [-5.81, 4.25, 46.03], [-6.36, 6.22, 44.24], [-4.42, 5.64, 43.71], [-6.34, 6.24, 42.08], [-4.39, 5.66, 41.54], [-5.79, 4.27, 39.74], [-4.39, 5.66, 37.94], [-6.34, 6.24, 37.41], [-4.42, 5.65, 35.77], [-6.36, 6.22, 35.22], [-5.83, 4.27, 33.43], [-6.36, 6.22, 31.43], [-4.37, 5.6, 31.06]], "largest_force_eV_per_A": 0.037}, "notes_on_the_results": {"warnings": ["Spin–orbit coupling may close or invert PbS's gap, so its edges may be out by a few tenths of an eV.", "The comparison with measurements had no search of the whole zone, and took every spin–orbit shift from r²SCAN, so it doesn't test how the edges of PbS are found here."]}, "run_times": ["structure search with the learned potential PET-MAD and D3 (123 atoms): 195 s on 16 vCPUs (AMD EPYC).", "r²SCAN+rVV10 potentials and edges of a bulk crystal in our DFT code, 2 runs (2 to 10 atoms): 5 to 7 s each on 16 vCPUs (AMD EPYC, Intel Xeon).", "HSE06 band edges of a bulk crystal in our DFT code, 2 runs (2 to 10 atoms): 8 to 10 s each on 16 vCPUs (AMD EPYC).", "r²SCAN+rVV10 relaxation of a slab in our DFT code, 3 runs (48 to 123 atoms): 27 to 633 s each on 16 vCPUs (AMD EPYC, Intel Xeon).", "r²SCAN+rVV10 single point of a slab in our DFT code, 3 runs (48 to 123 atoms): 19 to 215 s each on 16 vCPUs (AMD EPYC, Intel Xeon).", "HSE06 band edges of PbS, at listed points and over the zone, in our DFT code (2 atoms): 9 s on 16 vCPUs (AMD EPYC).", "HSE06 band edges of PbS over the zone, without and with spin–orbit coupling, each started from r²SCAN, in our DFT code (2 atoms): 54 s on 16 vCPUs (Intel Xeon).", "HSE06 band edges of Sc₂O₂S, at listed points and over the zone, in our DFT code (10 atoms): 13 s on 16 vCPUs (AMD EPYC)."]}